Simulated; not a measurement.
{"title": "Diffusion of H through Cu, as an interstitial", "series": ["H in elemental metals, between the sites", "Light impurities in Cu, between the sites"], "method": "Plane-wave PAW DFT in VASP 6.6.1, in a neutral periodic cell of the ideal crystal, of fixed size, with no spin–orbit coupling. The supercells have no spin, though PBEsol tested the guest's main structures for a moment. The learned potentials PET-MAD-S 1.6 and PET-OMat-S 1.0 proposed structures and shaped the optimiser's steps, and give none of the values. r²SCAN relaxed them with quicker settings: a coarse 2×2×2 k-mesh, a smearing of 0.2 eV, a cutoff of 400 eV, and softer PAW datasets, some with fewer semicore shells. Those also gave the guest's force constants, by central differences with the host held still. Its final energies are single points at 500 eV, with the recommended or harder datasets, on a 6×6×6 mesh in the coarse mesh's density (Harris's energy), extrapolated from a smearing of 0.1 eV to none. For those each structure was given any symmetry that it had within 0.1 Å, and stretched to those datasets' lattice, which was relaxed at 800 eV. r²SCAN+rVV10, PBEsol and RPBE gave single points at those structures on the coarse mesh, stretched to each one's own lattice (for r²SCAN+rVV10 only to first order, by the pressure), and take r²SCAN's correction for the mesh and its force constants. Each relaxed its own gases and elements.", "search": "Between them the potentials found 8 forms and tried 43 paths. r²SCAN's runs on those that could matter numbered 3 for single points, 2 for relaxations and 1 for searches for saddles. Each new saddle that converged was followed down to its ends. Twenty random cases were searched again, harder and from another seed but with the same potentials. They gave no path that was over 0.02 eV (1%) lower. The guest may push out a host atom that stays near, but the crystal has no other defect. In a real film, grain boundaries are often much faster than the lattice.", "definitions": "A migration barrier is the highest saddle of the lowest path found on which the guest can travel without end in those directions, over its lowest form. Directions are on the conventional cell's three axes. The diffusivity is a lone interstitial's, from harmonic transition-state theory for each hop found, summed over the crystal's network of them. It counts only the guest's own vibrations, and leaves out the host's, tunnelling, recrossing, expansion, melting and changes of phase. The theory fails where a barrier is under a few kT, and an error of 0.1 eV is 0.75 decades at 400 °C. The activation energy and D₀ are those of the tangent to ln D against 1/kT. The permeability is the interstitials' steady flux times a film's thickness, with 1 bar of each named gas on one side and no guest on the other. It assumes a dilute solution, surfaces in equilibrium with the gases, and that no compound of the guest forms, so under a reactive gas it's only a coefficient, to be scaled down to the guest's real activity. A relaxation volume is the defect's swelling of the crystal at a fixed shape: the rise in the cell's pressure times its volume, over the bulk modulus for an even scaling of the perfect crystal. A free crystal's can differ much where the crystal is anisotropic or its atoms shift under pressure, and a small one even in sign. The strain energy is roughly what the even swelling would release, and hasn't been taken off.", "known_errors": "The main method was set against measurements of hydrogen in metals: 7 activation energies were off by 22% on average (0.05 eV, at worst 0.19, and 5 too high), and their changes between hosts by 44%, with the right sign in 11 of the 12 large ones; 6 diffusivities were off by 0.3 decades on average (at worst 0.6, and 4 too high). That missed our marks for the activation energies. Any other quantity here is unchecked. In tests, a still finer mesh moved barriers by up to 0.04 eV (3%) in eight cases, harder datasets at 600 eV by up to 0.01 eV (1%) in six, and a self-consistent density by as much in five. The fine mesh's own correction can be 0.2 eV (about 10%), so the path that the coarse one chose may not be quite the lowest. The cell's size wasn't tested. Relaxation volumes come from the coarse mesh, and were up to 12% off for five interstitials, and probably about 20% for copper's vacancy, though one doubtful test gave 50%. A hop that seemed to lie well under the highest had only one single point, which can miss its top.", "host": {"name": "Cu", "structure": "face-centred cubic", "space_group": "Fm-3m (225)", "r²SCAN lattice constants, Å": [3.574, 3.574, 3.574], "r²SCAN bulk modulus, under a uniform stretch with no relaxation, GPa": 162, "supercell": "108 sites, about 11 Å or more from their images"}, "traps": "In r²SCAN, a vacancy binds this guest by 0.29 eV. Such traps lower the effective diffusivity, but not the steady permeation by interstitials.", "values": {"migration barrier in all three dimensions, eV": {"static": {"r²SCAN": 0.37, "r²SCAN+rVV10": 0.39, "PBEsol": 0.41, "RPBE": 0.32}, "with zero-point energies": {"r²SCAN": 0.41, "r²SCAN+rVV10": 0.43, "PBEsol": 0.45, "RPBE": 0.36}}, "agreement": "r²SCAN, r²SCAN+rVV10, PBEsol and RPBE put the lowest static barrier from 0.32 to 0.41 eV, a spread of 24% of r²SCAN's value.", "diffusivity": {"log₁₀ D, with D in m²/s": {"100 °C": {"r²SCAN": -11.9, "r²SCAN+rVV10": -12.2, "PBEsol": -12.4, "RPBE": -11.3}, "400 °C": {"r²SCAN": -9.4, "r²SCAN+rVV10": -9.5, "PBEsol": -9.7, "RPBE": -9.0}, "800 °C": {"r²SCAN": -8.2, "r²SCAN+rVV10": -8.3, "PBEsol": -8.4, "RPBE": -8.0}}, "activation energy at 400 °C, eV": {"r²SCAN": 0.42, "r²SCAN+rVV10": 0.44, "PBEsol": 0.46, "RPBE": 0.37}, "log₁₀ D₀ at 400 °C, with D₀ in m²/s": {"r²SCAN": -6.2, "r²SCAN+rVV10": -6.2, "PBEsol": -6.2, "RPBE": -6.2}}, "r²SCAN's diffusivity of deuterium over that of H": {"100 °C": 1.19, "400 °C": 0.87, "800 °C": 0.78}, "log₁₀ of the permeability, in atoms m⁻¹ s⁻¹": {"under H₂": {"100 °C": {"r²SCAN": 8.1, "r²SCAN+rVV10": 8.1, "PBEsol": 9.7, "RPBE": 6.8}, "400 °C": {"r²SCAN": 13.2, "r²SCAN+rVV10": 13.2, "PBEsol": 14.1, "RPBE": 12.4}, "800 °C": {"r²SCAN": 15.5, "r²SCAN+rVV10": 15.5, "PBEsol": 16.1, "RPBE": 15.1}}}}, "the lowest form, in r²SCAN": {"form": "The guest lies 1.79 Å from the nearest site, which is one of Cu.", "guest's nearest atoms' distances, Å": {"Cu": [1.83, 1.83, 1.83, 1.83, 1.83, 1.83]}, "guest's Bader charge, e": -0.28, "guest's Bader volume, Å³": 3.1, "quanta of the guest's vibrations, meV": [96, 96, 96], "relaxation volume, Å³": 2.9, "strain energy of the fixed cell, eV": 0.0, "atoms around the guest (x y z from it, Å)": "Cu 0.00 -1.83 0.00; Cu -1.83 0.00 0.00; Cu 0.00 0.00 -1.83; Cu 0.00 0.00 1.83; Cu 1.83 0.00 0.00; Cu 0.00 1.83 0.00; Cu -1.80 -1.80 -1.80; Cu -1.80 -1.80 1.80; Cu 1.80 -1.80 -1.80; Cu 1.80 -1.80 1.80; Cu -1.80 1.80 -1.80; Cu -1.80 1.80 1.80; Cu 1.80 1.80 -1.80; Cu 1.80 1.80 1.80"}, "the highest saddle for travel in all three dimensions, in r²SCAN": {"on a hop in which": "the guest moves 1.55 Å", "form": "The guest lies 1.46 Å from the nearest site, which is one of Cu.", "guest's nearest atoms' distances, Å": {"Cu": [1.6, 1.6, 1.6]}, "guest's Bader charge, e": -0.24, "guest's Bader volume, Å³": 3.1, "quanta of the guest's vibrations across the path, meV": [185, 185], "relaxation volume, Å³": 4.2, "strain energy of the fixed cell, eV": 0.01, "atoms around the guest (x y z from it, Å)": "Cu -0.62 -0.62 1.34; Cu 1.34 -0.62 -0.62; Cu -0.62 1.34 -0.62; Cu 1.21 1.21 1.21; Cu -0.56 -2.37 -0.56; Cu -2.37 -0.56 -0.56; Cu -0.56 -0.56 -2.37; Cu 1.24 -2.36 1.24; Cu -2.36 1.24 1.24; Cu 1.24 1.24 -2.36; Cu 1.24 -0.56 3.04; Cu 3.04 -0.56 1.24; Cu -0.56 1.24 3.04; Cu 3.04 1.24 -0.56; Cu -0.56 3.04 1.24; Cu 1.24 3.04 -0.56"}, "path": {"about": "These hops can be repeated without end, with any steps between forms that differ by under 0.35 Å, which are taken to have no barrier and aren't listed. Energies here are r²SCAN's with the quicker settings, which can be 0.1 eV or more off, over form A, which is the lowest. A form with no energy wasn't fully relaxed in DFT, and its shape may be a learned potential's.", "forms": {"A": {"energy, eV": 0.0, "form": "The guest lies 1.79 Å from the nearest site, which is one of Cu.", "guest's nearest atoms' distances, Å": {"Cu": [1.83, 1.83, 1.83, 1.83, 1.83, 1.83]}}, "B": {"energy, eV": 0.25, "form": "The guest lies 1.55 Å from the nearest site, which is one of Cu.", "guest's nearest atoms' distances, Å": {"Cu": [1.64, 1.64, 1.64, 1.64]}}}, "hops": [{"from": "A", "to": "B", "in which": "the guest moves 1.55 Å", "top, eV": 0.39}, {"from": "B", "to": "A", "in which": "the guest moves 1.55 Å", "top, eV": 0.39}]}, "run_times": ["a perfect crystal, relaxed in r²SCAN in VASP, 3 runs (1 atoms): 43 to 139 s each on 32 vCPUs (AMD EPYC).", "a perfect crystal, relaxed in PBEsol in VASP, 2 runs (1 atoms): 47 to 59 s each on 32 vCPUs (AMD EPYC).", "a perfect crystal, relaxed in RPBE in VASP, 2 runs (1 atoms): 54 to 70 s each on 32 vCPUs (AMD EPYC, Intel Xeon).", "a perfect crystal, relaxed in r²SCAN+rVV10 in VASP, 2 runs (1 atoms): 77 to 83 s each on 32 vCPUs (Intel Xeon).", "a reference gas, relaxed in r²SCAN in VASP, with its vibrations (2 atoms): 197 s on 16 vCPUs (AMD EPYC).", "a reference gas, relaxed in PBEsol in VASP, with its vibrations (2 atoms): 195 s on 16 vCPUs (AMD EPYC).", "a reference gas, relaxed in RPBE in VASP, with its vibrations (2 atoms): 90 s on 16 vCPUs (AMD EPYC).", "a reference gas, relaxed in r²SCAN+rVV10 in VASP, with its vibrations (2 atoms): 550 s on 16 vCPUs (AMD EPYC).", "single points in r²SCAN and r²SCAN+rVV10 in VASP, with Bader charges by critic2, and r²SCAN's levels on the fine mesh, 3 runs (108 to 109 atoms): 1,511 to 3,933 s each on 32 vCPUs (AMD EPYC).", "a PBEsol single point in VASP, on the coarse mesh, 3 runs (108 to 109 atoms): 597 to 960 s each on 16 vCPUs (AMD EPYC).", "a RPBE single point in VASP, on the coarse mesh, 3 runs (108 to 109 atoms): 669 to 965 s each on 16 vCPUs (AMD EPYC, Intel Xeon).", "a search for forms and paths with the learned potential PET-MAD-S 1.6, which only proposes structures (109 atoms): 632 s on 8 vCPUs (AMD EPYC).", "a search for forms and paths with the learned potential PET-OMat-S 1.0, which only proposes structures (109 atoms): 361 s on 8 vCPUs (AMD EPYC).", "the choice of the next runs, with any further paths from the learned potential PET-MAD-S 1.6, 3 runs: 2 to 7 s each on 4 vCPUs (AMD EPYC).", "a r²SCAN single point in VASP, to screen a proposed structure, 3 runs (109 atoms): 613 to 937 s each on 16 vCPUs (AMD EPYC).", "a r²SCAN relaxation in VASP, with the guest's force constants, 2 runs (109 atoms): 1,917 to 3,025 s each on 32 vCPUs (AMD EPYC).", "a r²SCAN search for a saddle in VASP, with the guest's force constants and a descent to its ends (109 atoms): 3,379 s on 32 vCPUs (AMD EPYC).", "PBEsol single points in VASP, with and without spin, 2 runs (109 atoms): 1,599 to 1,860 s each on 16 vCPUs (AMD EPYC)."]}